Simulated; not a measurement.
{"formula": "AlCr3VSe8", "space_group": "R3m", "property": "lattice thermal conductivity", "of": {"temperature_K": 300}, "method": {"name": "harmonic phonons by finite displacements in r²SCAN", "program": "Our DFT code for the forces and phonopy 4.13 for the interpolation, with our own scripts for the force constants and sums", "known_error": "In our tests of r²SCAN, 11 of 136 crystals with a measured structure had an imaginary mode, and in 7 crystals whose lowest mode was at 20i to 73i cm⁻¹, VASP's lay within 9 cm⁻¹ of it."}, "notes": ["The electrons are smeared by 0.15 eV, which weakens any anomaly that comes from the Fermi surface.", "The k-points can move a metal's low modes far: in our tests a denser mesh raised one by half in one metal, and made a large imaginary one real in another.", "Wavevectors q are in the reciprocal axes of the conventional cell.", "The remaining notes are on the crystal's structure and ground state.", "Without a U, r²SCAN can turn an insulating sulfide or selenide with moments into a metal, as r²SCAN did GaV₄S₈ in our tests, though most such metals had no gap in HSE06 either.", "r²SCAN can give a metal moments that are too large, or that the real one lacks, and can choose the wrong order."], "caution": "Some of these results are doubtful; see the notes after them.", "values": {"conductivity_W_per_m_K": null}, "structure": {"cell": {"a": 7.368, "c": 17.873}, "sites": [["Al", "3a", 0, 0, 0], ["Cr", "9b", 0.1578, 0.8422, 0.4587], ["V", "3a", 0, 0, 0.6047], ["Se", "3a", 0, 0, 0.3781], ["Se", "3a", 0, 0, 0.8659], ["Se", "9b", 0.1534, 0.8466, 0.7079], ["Se", "9b", 0.1687, 0.8313, 0.2037]], "relaxed_in": "r²SCAN", "starting_structure": "a guess, made by putting other elements into another crystal's structure, and relaxing or resizing it with learned potentials"}, "ground_state": {"method": "r²SCAN", "program": "our DFT code", "energy_above_hull_meV_per_atom": 18, "magnetic_order": "ferromagnetic"}, "notes_on_the_results": {"notes": ["No conductivity was calculated, since the Boltzmann equation needs every phonon to be real.", "The imaginary modes weren't calculated again with more k-points, although too few can make one where the bands are steep.", "There are imaginary modes at 4 of the 4 wavevectors that were calculated. The lowest calculated mode is 331i cm⁻¹ at q = (0, 1/2, 1). It has 84% of its kinetic energy on V and 12% on Se, and moves the atoms mostly perpendicular to c. V moves furthest. So in r²SCAN the crystal would distort at 0 K, but that functional can invent such a mode in a magnetic metal. In our test it gave a stable ferromagnet (hcp Co) a mode of about 250i cm⁻¹ in two codes, where PBEsol has a real one at 266 cm⁻¹.", "The remaining notes are on the crystal's structure and ground state.", "The gap depends on the magnetic order: on the k-points of the final runs in r²SCAN, an order with opposed spins at +5.9 meV per Cr or V atom has a gap of about 0.5 eV, where the given order has none.", "The V ions lie on a symmetry axis and, by a rough count from the net moment, may have their d level partly filled, and no run started from a Jahn–Teller distortion that alternates from ion to ion. So r²SCAN could have missed a gap that needs such a distortion, or an order of the orbitals or charges.", "The ground state's Fermi level lies about 0.2 eV above a gap of about 0.3 eV, with 1 electron between them for every 13 atoms."]}, "run_times": {"this_property": ["Our DFT code, r²SCAN single point, 77 runs (spin-polarised): from 32 s (13 atoms, 6×6×6 k-mesh) to 10 min (26 atoms, 108 k-points) on 16 vCPUs, summing to 5.2 h.", "phonopy, phonon spectrum and thermal properties from given force constants (13 atoms): 2 s on 4 vCPUs (AMD EPYC).", "phonopy, phonon density of states from given force constants (13 atoms): 2 s on 4 vCPUs (AMD EPYC).", "Together these used 82 vCPU-hours."]}}